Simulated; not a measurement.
{"series": "Paramagnetic defects on a site of O in β-Ga₂O₃, at the charge 0", "what_changes": "what is there (a small v is a vacancy)", "about": "These values are gathered from the members' own records, and the series may have further members that aren't given here. A pair of members is compared in the methods that have both. The methods disagree on it if two put it in opposite orders, each by more than any stated margin, and it's otherwise too close to tell if one is within that margin. Signs are counted likewise. A percentage is null where the mean size is within the margin. Agreement between methods doesn't show that they're right.", "quantities": [{"quantity": "the principal hyperfine coupling of ⁶⁹Ga, for the shell and along the axis where it's largest in HSE06, in MHz", "methods_and_checks": ["These are calculated by DFT in VASP, in HSE06, a dielectric-dependent PBE0, r²SCAN and PBEsol, all at HSE06's static structure, with no spin–orbit coupling. Even in the hybrids, a small isotropic part can be off by tens of per cent or more for that reason, as each record's tests on radicals show. Each cell has one k-point. For the same spin density a coupling goes as 1/S. Against measured couplings, HSE06's median error in size was 7% for nuclei other than transition-metal guests' own, which passed our check, and 39% for those, which missed it: d³ and d⁵ ions were too small, and the d⁷ and d⁸ ions of Co, Ni and Cu too large."], "members": [{"member": "As_O, S = 1/2", "note": "on site 1 of O's 3 kinds (3 Ga at a mean 1.91 Å in the crystal); never the lowest charge", "HSE06": 95.3, "DD-PBE0": 97.3, "r²SCAN": 93.9, "PBEsol": 104.0}, {"member": "N_O, S = 1/2", "note": "on site 3 of O's 3 kinds (3 Ga at a mean 1.87 Å in the crystal)", "HSE06": -129.0, "DD-PBE0": -130.0, "r²SCAN": -137.0, "PBEsol": -120.0}, {"member": "P_O, S = 1/2", "note": "on site 1 of O's 3 kinds (3 Ga at a mean 1.91 Å in the crystal); never the lowest charge", "HSE06": -60.6, "DD-PBE0": -60.4, "r²SCAN": -66.0, "PBEsol": -54.8}], "agreement": {"margin": 1.0, "all methods": {"on_each_member's_sign": {"agree": 3, "disagree": 0}, "on_each_pair's_order": {"agree": 3, "disagree": 0}}, "DD-PBE0 against HSE06": {"on_each_member's_sign": {"agree": 3, "disagree": 0}, "on_each_pair's_order": {"agree": 3, "disagree": 0}, "mean_difference": 0.4, "mean_absolute_difference_as_percent_of_the_mean_size": 1.1, "mean_absolute_difference_in_changes_between_members_as_percent_of_their_mean_size": 1.3}, "r²SCAN against HSE06": {"on_each_member's_sign": {"agree": 3, "disagree": 0}, "on_each_pair's_order": {"agree": 3, "disagree": 0}, "mean_difference": -4.93, "mean_absolute_difference_as_percent_of_the_mean_size": 5.2, "mean_absolute_difference_in_changes_between_members_as_percent_of_their_mean_size": 2.9}, "PBEsol against HSE06": {"on_each_member's_sign": {"agree": 3, "disagree": 0}, "on_each_pair's_order": {"agree": 3, "disagree": 0}, "mean_difference": 7.83, "mean_absolute_difference_as_percent_of_the_mean_size": 8.2, "mean_absolute_difference_in_changes_between_members_as_percent_of_their_mean_size": 1.4}}}, {"quantity": "the principal hyperfine coupling of ¹⁷O, for the shell and along the axis where it's largest in HSE06, in MHz", "methods_and_checks": ["These are calculated by DFT in VASP, in HSE06, a dielectric-dependent PBE0, r²SCAN and PBEsol, all at HSE06's static structure, with no spin–orbit coupling. Even in the hybrids, a small isotropic part can be off by tens of per cent or more for that reason, as each record's tests on radicals show. Each cell has one k-point. For the same spin density a coupling goes as 1/S. Against measured couplings, HSE06's median error in size was 7% for nuclei other than transition-metal guests' own, which passed our check, and 39% for those, which missed it: d³ and d⁵ ions were too small, and the d⁷ and d⁸ ions of Co, Ni and Cu too large."], "members": [{"member": "As_O, S = 1/2", "note": "on site 1 of O's 3 kinds (3 Ga at a mean 1.91 Å in the crystal); never the lowest charge", "HSE06": -61.9, "DD-PBE0": -62.0, "r²SCAN": -65.8, "PBEsol": -60.0}, {"member": "N_O, S = 1/2", "note": "on site 3 of O's 3 kinds (3 Ga at a mean 1.87 Å in the crystal)", "HSE06": -37.7, "DD-PBE0": -37.5, "r²SCAN": -43.6, "PBEsol": -44.1}, {"member": "P_O, S = 1/2", "note": "on site 1 of O's 3 kinds (3 Ga at a mean 1.91 Å in the crystal); never the lowest charge", "HSE06": -52.1, "DD-PBE0": -52.2, "r²SCAN": -55.7, "PBEsol": -51.3}], "agreement": {"margin": 1.0, "all methods": {"on_each_member's_sign": {"agree": 3, "disagree": 0}, "on_each_pair's_order": {"agree": 3, "disagree": 0}}, "DD-PBE0 against HSE06": {"on_each_member's_sign": {"agree": 3, "disagree": 0}, "on_each_pair's_order": {"agree": 3, "disagree": 0}, "mean_difference": 0.0, "mean_absolute_difference_as_percent_of_the_mean_size": 0.3, "mean_absolute_difference_in_changes_between_members_as_percent_of_their_mean_size": 1.2}, "r²SCAN against HSE06": {"on_each_member's_sign": {"agree": 3, "disagree": 0}, "on_each_pair's_order": {"agree": 3, "disagree": 0}, "mean_difference": -4.47, "mean_absolute_difference_as_percent_of_the_mean_size": 8.8, "mean_absolute_difference_in_changes_between_members_as_percent_of_their_mean_size": 9.5}, "PBEsol against HSE06": {"on_each_member's_sign": {"agree": 3, "disagree": 0}, "on_each_pair's_order": {"agree": 3, "disagree": 0}, "mean_difference": -1.23, "mean_absolute_difference_as_percent_of_the_mean_size": 6.0, "mean_absolute_difference_in_changes_between_members_as_percent_of_their_mean_size": 34.3}}}]}